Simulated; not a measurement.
{"formula": "ScZrPd2Sn2", "space_group": "R3m", "property": "plasma frequency and Fermi velocity", "method": {"name": "r²SCAN", "program": "The DFT code and BoltzTraP2 26.3.1", "known_error": "In our tests on 28 metals, its plasma frequencies missed the measured ones by 13% in the median and were mostly too high, most of all in the magnets Fe and FeSn, at 1.7 and 2.6 times the measured."}, "notes": ["BoltzTraP2 interpolated the bands from 169 irreducible k-points. The sums over the Fermi surface are at 300 K, without spin–orbit coupling. The plasma frequency is Drude's, unscreened. All electrons are taken to have one mean free path λ, which isn't calculated. Correlations that make electrons heavier are left out."], "structure": {"cell": {"a": 4.499, "c": 22.098}, "sites": [["Sc", "3a", 0, 0, 0], ["Zr", "3a", 0, 0, 0.4977], ["Pd", "3a", 0, 0, 0.1249], ["Pd", "3a", 0, 0, 0.6227], ["Sn", "3a", 0, 0, 0.2492], ["Sn", "3a", 0, 0, 0.7485]], "relaxed_in": "r²SCAN", "starting_structure": "a guess, made by putting other elements into another crystal's structure, and relaxing or resizing it with learned potentials"}, "values": {"plasma_frequency_eV": 2.79, "rms_fermi_velocity_1e5_m_per_s": 3.74, "resistivity_times_mean_free_path_1e-16_ohm_m2": 25.1, "lowest_plasma_frequency_eV": 2.33, "highest_plasma_frequency_eV": 3.0, "resistivity_times_mean_free_path_along_best_axis_1e-16_ohm_m2": 21.7, "resistivity_times_mean_free_path_along_worst_axis_1e-16_ohm_m2": 36.7}, "ground_state": {"method": "r²SCAN", "program": "dft", "energy_above_hull_meV_per_atom": 12, "magnetic_order": "none"}, "notes_on_the_results": {"notes": ["The plasma frequency is 3.00 eV in the ab plane and 2.33 along c, with a root mean square of 2.79. On their own k-mesh, these sums have 0.46 states per eV and atom at the Fermi level.", "The resistivity times λ is 21.7 × 10⁻¹⁶ Ω m² in the ab plane and 36.7 along c, with a harmonic mean of 25.1."]}, "run_times": {"this_property": ["r²SCAN single point with band energies, 2 runs (6 atoms, 392 k-points): 20 s (bands at 88 k-points) and 48 s (bands at 169 k-points) on 4 vCPUs.", "r²SCAN single point with band energies (6 atoms, 392 k-points, bands at 320 k-points): 19 s on 16 vCPUs (AMD EPYC).", "BoltzTraP2, band interpolation and Boltzmann transport, 2 runs (6 atoms, 5 bands): 2 s (88 irreducible k-points) and 2 s (169 irreducible k-points) on 4 vCPUs (AMD EPYC).", "Together these used 9.9 vCPU-minutes."]}}